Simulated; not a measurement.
{"formula": "LaWC2", "space_group": "Pnma", "property": "orbital make-up of the electronic states", "method": {"name": "r²SCAN, with Löwdin's projections of the states", "program": "our DFT code", "known_error": "In our tests on 61 crystals, our DFT code and VASP agreed within 0.05 eV on a centre and 1 point on a share nine times in ten, but another choice of orbitals often changes a share by 10 to 60% of itself, and typically moves a centre by 0.1 eV, or by 0.3 for an early metal's d and 0.7 for a metal's p."}, "notes": ["Our DFT code projects the states on free atoms' orbitals, made orthogonal by Löwdin's method, and our own script averages over energy, so counts and shares are approximate.", "A shell's centre is the mean energy of the middle 80% of its filled states, over all its element's atoms, and its marks are the means around their 10% and 90% points. Its count includes its share of the bonds, so a formally empty shell has one too.", "Energies are from the Fermi level, and states are counted down to −12 eV, or −17 for La 5d, W 5d and C 2p. A shell may have gaps between its marks, so its centre is a mean and needn't be a level. Weight in a distant band can pull a mark far out, and the centre too.", "Densities of states are of both spins, and are converged to about 5%, except beside narrow peaks and in dips. Those at the Fermi level are averaged over about 0.1 eV, so beside a steep edge they take in its tail.", "The rest of the states lies in shells that aren't named, such as most elements' outer s, or in no orbital, as between the atoms. Most metals' empty p shells aren't projected on, so their neighbours' counts and shares take in part of that weight.", "The d shell of La is wide enough to take in part of the neighbours' states, so its weight in the filled states and at the Fermi level can be too high.", "The f shell of La is empty in the free atom, so its count is mixed in from other states, and its weight in the filled states and at the Fermi level depends much on the projection.", "These states are calculated without spin–orbit coupling, which would split W 5d."], "values": {"filled_shells": {"La 5d": {"electrons_per_atom": 2.0, "centre_eV": null, "lower_mark_eV": null, "upper_mark_eV": -0.7}, "La 4f": {"electrons_per_atom": 0.2, "centre_eV": -2.4, "lower_mark_eV": -7.1, "upper_mark_eV": -0.3}, "W 5d": {"electrons_per_atom": 4.6, "centre_eV": null, "lower_mark_eV": null, "upper_mark_eV": -1.2}, "C 2p": {"electrons_per_atom": 3.2, "centre_eV": -3.54, "lower_mark_eV": -5.7, "upper_mark_eV": -1.5}}, "states_at_the_fermi_level_per_eV_per_atom": 0.29, "mean_states_per_eV_per_atom_in_ranges_from_the_fermi_level": {"−1.5 to 0 eV": 0.28, "−0.3 to 0 eV": 0.34, "0 to 0.3 eV": 0.3, "0 to 1.5 eV": 0.43}, "shares_at_the_fermi_level_percent": {"W 5d": 38, "La 5d": 29, "C 2p": 21, "La 4f": 6, "the rest": 7}, "states_at_the_fermi_level_per_eV_per_atom_of_its_element": {"La 5d": 0.33, "La 4f": 0.065, "W 5d": 0.44, "C 2p": 0.12}}, "structure": {"cell": {"a": 5.896, "b": 3.805, "c": 10.687}, "sites": [["La", "4c", 0.0812, 0.25, 0.1442], ["W", "4c", 0.4291, 0.25, 0.8996], ["C", "4c", 0.1394, 0.25, 0.7412], ["C", "4c", 0.1783, 0.25, 0.4535]], "relaxed_in": "r²SCAN", "starting_structure": "a guess, made by putting other elements into another crystal's structure, and relaxing or resizing it with learned potentials"}, "ground_state": {"method": "r²SCAN", "program": "our DFT code", "energy_above_hull_meV_per_atom": 65, "magnetic_order": "none"}, "notes_on_the_results": {"notes": ["Part of La 5d lies far down, among the s bands, which pull its lower mark down to −10.8 eV, and can pull its centre too, which comes out at −3.88 eV, so neither is given as a value.", "Part of W 5d lies far down, among the s bands, which pull its lower mark down to −9.4 eV, and can pull its centre too, which comes out at −4.23 eV, so neither is given as a value.", "Within 1.5 eV of the Fermi level the density of states, per eV and atom and averaged over about 0.1 eV, is highest (0.68) at +1.05 eV. Within 1.5 eV of the Fermi level it is lowest (0.15) at −0.95 eV."]}, "run_times": {"this_property": ["Our DFT code, r²SCAN single point with density of states (16 atoms, 216 k-points, 1,122-point k-mesh for the density of states): 31 s on 16 vCPUs (AMD EPYC)."]}}